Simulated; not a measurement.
{"subject": "Segregation of N in place of O, at charge -1, to the (110) twin boundary of HfO2 (monoclinic)", "series": ["Guests in place of O at the (110) twin boundary of HfO2 (monoclinic), in which the guest or its charge changes", "N in place of O, at charge -1, at the grain boundaries of HfO2 (monoclinic), in which the boundary changes"], "method": "Plane-wave PAW r²SCAN, at a cutoff of 540 eV, with no spin–orbit coupling, zero-point energy or entropy. The periodic cell has 324 sites and one guest for every 1.15 nm² of the boundary, 9.5 Å from its images. Its size is fixed, and its second boundary is 16.4 Å away. The learned potential PET-MAD proposed forms at the boundary from 80 starts, and another from 100 more. r²SCAN relaxed 15 of those forms, mostly the likeliest to be lowest, and then 3 distortions of its lowest. The perfect crystal, in a cell of 240 sites, was searched likewise. Throughout, the perfect crystal included, the guest replaces one O atom. It may prefer another sort of site, which isn't compared here. A guest beside a vacancy wasn't tried, and a large one may lie lower there. Relaxations ran to 0.015 eV/Å, looser than the program's default, on 2 k-points with a Gaussian smearing of 0.01 eV. Each energy is a single point, with a search for lower electronic states, extrapolated to no smearing. The other cells' meshes are about as dense. The other methods are such single points on r²SCAN's lowest structures, scaled to their own volume of HfO2: HSE06 (510 eV, lengths × 1), DD-PBE0 (510 eV, lengths × 1.001) and PBEsol (510 eV, lengths × 0.9974). DD-PBE0 is the dielectric-dependent hybrid, with 22.0% of exact exchange, from r²SCAN's ε∞ of the crystal. The hybrids' search is the program's lighter one, without its test of stability. The cell's charge is fixed, on a uniform background. No energy or level is corrected for its images, whose effect only partly cancels between sites, and the boundary has no space charge of its own. Levels are one-electron energies, averaged over the k-points and counted from the perfect crystal's valence edge in the same method. Up to four near the gap are listed, if they lie in it or have a fifth of their weight near the guest. Neighbours are an element's atoms up to 1.25 times as far as its nearest. A segregation energy is a form's energy less that of the guest's lowest form in the perfect crystal, so a negative one means that the boundary binds it. For that, the perfect crystal's form was copied to places in the middle of a grain of the same cell and relaxed there, and their mean is the zero. The other methods take one copy, and are corrected by how far that lies from the mean in r²SCAN. Whether the guest would dissolve or precipitate isn't tested.", "known_errors": "In our tests on 5 cases in oxides, twice the area moved the lowest segregation energy by 0.07 eV on average (12% of the mean size, and at most 0.29 eV). Harder searches on other potentials found a form over 0.05 eV lower, in the bulk or at the boundary, in none of 12 random cases.", "lab_check": "Our segregation energies in oxides have no lab check, as we found no usable measurement.", "clean_boundary": {"method": "r²SCAN", "crystal": "monoclinic", "disorientation_deg": 91.54, "energy_J_m2": 0.547, "excess_volume_A": 0.09, "roomiest_hole_radius_A": 2.13, "roomiest_hole_radius_in_the_bulk_A": 2.03, "repeat_in_coincidence_cells": 1, "found_by": "A search of 1,166 trials on interatomic potentials, ranked by the learned PET-MAD, varied the grains' slide, the boundary's number of atoms and its repeat, at the crystal's composition. r²SCAN relaxed the lowest candidates, and this is the lowest of those that ended soundly, or the simplest that ties with it. A candidate whose thin grains transformed to their middles fell lower, so this form is metastable in this cell."}, "gap_of_the_perfect_crystal_eV": {"r²SCAN": 4.59, "HSE06": 5.68, "DD-PBE0": 6.15, "PBEsol": 4.0}, "in_the_perfect_crystal": [{"form": "in place of O", "r²SCAN": {"site_without_the_guest": {"neighbours": "4 Hf at a mean 2.20 Å and 8 O at a mean 2.75 Å", "Voronoi_volume_A3": 12.2}, "guest_to_neighbours_A": {"Hf": [2.1, 2.12, 2.15, 2.17], "O": [2.57, 2.63, 2.68, 2.71, 2.77, 2.96, 2.98, 3.02]}, "guest_Voronoi_volume_A3": 12.0, "largest_move_of_the_host_A": 0.08, "guest_Bader_charge_e": -1.76, "levels": [{"eV": 0.08, "filling": 1.0, "share_on_the_guest": 0.38, "share_within_3.2_A": 0.63}, {"eV": 0.22, "filling": 1.0, "share_on_the_guest": 0.46, "share_within_3.2_A": 0.76}, {"eV": 0.36, "filling": 1.0, "share_on_the_guest": 0.47, "share_within_3.2_A": 0.82}]}}, {"form": "in place of O", "r²SCAN": {"site_without_the_guest": {"neighbours": "3 Hf at a mean 2.08 Å and 9 O at a mean 2.80 Å", "Voronoi_volume_A3": 13.2}, "guest_to_neighbours_A": {"Hf": [1.99, 2.0, 2.07], "O": [2.6, 2.62, 2.85, 2.85, 2.87, 2.88, 2.95, 2.96, 3.04, 3.23]}, "guest_Voronoi_volume_A3": 13.3, "largest_move_of_the_host_A": 0.09, "guest_Bader_charge_e": -1.67, "levels": [{"eV": 0.14, "filling": 1.0, "share_on_the_guest": 0.45, "share_within_3.2_A": 0.75}, {"eV": 0.53, "filling": 1.0, "share_on_the_guest": 0.51, "share_within_3.2_A": 0.82}, {"eV": 0.89, "filling": 1.0, "share_on_the_guest": 0.58, "share_within_3.2_A": 0.9}], "above_the_lowest_eV": 0.52}}], "in_a_grains_middle": [{"form": "in place of O", "r²SCAN": {"site_without_the_guest": {"neighbours": "4 Hf at a mean 2.20 Å and 8 O at a mean 2.75 Å", "Voronoi_volume_A3": 12.3}, "guest_to_neighbours_A": {"Hf": [2.1, 2.11, 2.15, 2.18], "O": [2.59, 2.64, 2.68, 2.71, 2.75, 2.97, 3.0, 3.05]}, "guest_Voronoi_volume_A3": 12.2, "largest_move_of_the_host_A": 0.08, "guest_Bader_charge_e": -1.77, "levels": [{"eV": 0.14, "filling": 1.0, "share_on_the_guest": 0.36, "share_within_3.2_A": 0.62}, {"eV": 0.26, "filling": 1.0, "share_on_the_guest": 0.43, "share_within_3.2_A": 0.73}, {"eV": 0.38, "filling": 1.0, "share_on_the_guest": 0.47, "share_within_3.2_A": 0.81}], "copies_from_their_mean_eV": [-0.01, -0.01, 0.01, 0.01]}, "HSE06": {"levels": [{"eV": 0.23, "filling": 1.0, "share_on_the_guest": 0.41, "share_within_3.2_A": 0.69}, {"eV": 0.37, "filling": 1.0, "share_on_the_guest": 0.47, "share_within_3.2_A": 0.78}, {"eV": 0.5, "filling": 1.0, "share_on_the_guest": 0.49, "share_within_3.2_A": 0.83}]}}], "at_the_boundary": [{"form": "in place of O, 3.8 Å from the plane", "such_places_per_nm2": 5.22, "r²SCAN": {"site_without_the_guest": {"neighbours": "4 Hf at a mean 2.21 Å and 8 O at a mean 2.76 Å", "Voronoi_volume_A3": 12.4}, "guest_to_neighbours_A": {"Hf": [2.08, 2.15, 2.17, 2.17], "O": [2.6, 2.66, 2.69, 2.72, 2.74, 3.03, 3.06, 3.08]}, "guest_Voronoi_volume_A3": 12.4, "largest_move_of_the_host_A": 0.39, "guest_Bader_charge_e": -1.78, "levels": [{"eV": 0.12, "filling": 1.0, "share_on_the_guest": 0.35, "share_within_3.2_A": 0.61}, {"eV": 0.18, "filling": 1.0, "share_on_the_guest": 0.29, "share_within_3.2_A": 0.51}, {"eV": 0.31, "filling": 1.0, "share_on_the_guest": 0.42, "share_within_3.2_A": 0.71}], "segregation_energy_eV": -0.06}, "HSE06": {"levels": [{"eV": 0.21, "filling": 1.0, "share_on_the_guest": 0.41, "share_within_3.2_A": 0.68}, {"eV": 0.26, "filling": 1.0, "share_on_the_guest": 0.37, "share_within_3.2_A": 0.64}, {"eV": 0.41, "filling": 1.0, "share_on_the_guest": 0.46, "share_within_3.2_A": 0.77}]}}, {"form": "in place of O, 3.8 Å from the plane", "such_places_per_nm2": 5.22, "r²SCAN": {"site_without_the_guest": {"neighbours": "4 Hf at a mean 2.21 Å and 8 O at a mean 2.75 Å", "Voronoi_volume_A3": 12.4}, "guest_to_neighbours_A": {"Hf": [2.1, 2.1, 2.16, 2.21], "O": [2.59, 2.63, 2.63, 2.69, 2.7, 2.99, 3.02, 3.14]}, "guest_Voronoi_volume_A3": 12.3, "largest_move_of_the_host_A": 0.26, "guest_Bader_charge_e": -1.76, "levels": [{"eV": 0.1, "filling": 1.0, "share_on_the_guest": 0.05, "share_within_3.2_A": 0.23}, {"eV": 0.16, "filling": 1.0, "share_on_the_guest": 0.32, "share_within_3.2_A": 0.58}, {"eV": 0.26, "filling": 1.0, "share_on_the_guest": 0.4, "share_within_3.2_A": 0.69}, {"eV": 0.35, "filling": 1.0, "share_on_the_guest": 0.47, "share_within_3.2_A": 0.8}], "segregation_energy_eV": -0.02}}, {"form": "in place of O, 1.7 Å from the plane (the tightest site)", "such_places_per_nm2": 5.22, "r²SCAN": {"site_without_the_guest": {"neighbours": "4 Hf at a mean 2.17 Å and 7 O at a mean 2.68 Å", "Voronoi_volume_A3": 11.6}, "guest_to_neighbours_A": {"Hf": [2.03, 2.09, 2.15, 2.18], "O": [2.53, 2.61, 2.69, 2.69, 2.7, 2.78, 3.11, 3.16]}, "guest_Voronoi_volume_A3": 11.7, "largest_move_of_the_host_A": 0.17, "guest_Bader_charge_e": -1.74, "levels": [{"eV": 0.1, "filling": 1.0, "share_on_the_guest": 0.16, "share_within_3.2_A": 0.38}, {"eV": 0.12, "filling": 1.0, "share_on_the_guest": 0.1, "share_within_3.2_A": 0.33}, {"eV": 0.34, "filling": 1.0, "share_on_the_guest": 0.43, "share_within_3.2_A": 0.8}, {"eV": 0.48, "filling": 1.0, "share_on_the_guest": 0.41, "share_within_3.2_A": 0.8}], "segregation_energy_eV": 0.01}}, {"form": "in place of O, 2.1 Å from the plane (the roomiest site)", "such_places_per_nm2": 5.22, "r²SCAN": {"site_without_the_guest": {"neighbours": "3 Hf at a mean 2.12 Å and 9 O at a mean 2.87 Å", "Voronoi_volume_A3": 13.7}, "guest_off_that_site_A": 0.45, "guest_to_neighbours_A": {"Hf": [2.06, 2.13, 2.2, 2.32], "O": [2.63, 2.72, 2.72, 2.74, 2.82, 2.9, 3.17, 3.26, 3.26]}, "guest_Voronoi_volume_A3": 13.2, "largest_move_of_the_host_A": 0.4, "guest_Bader_charge_e": -1.78, "levels": [{"eV": 0.05, "filling": 1.0, "share_on_the_guest": 0.09, "share_within_3.2_A": 0.25}, {"eV": 0.1, "filling": 1.0, "share_on_the_guest": 0.08, "share_within_3.2_A": 0.28}, {"eV": 0.25, "filling": 1.0, "share_on_the_guest": 0.37, "share_within_3.2_A": 0.69}, {"eV": 0.44, "filling": 1.0, "share_on_the_guest": 0.48, "share_within_3.2_A": 0.79}], "segregation_energy_eV": 0.01}}, {"form": "in place of O, 1.7 Å from the plane", "such_places_per_nm2": 5.22, "r²SCAN": {"site_without_the_guest": {"neighbours": "4 Hf at a mean 2.19 Å and 7 O at a mean 2.67 Å", "Voronoi_volume_A3": 12.2}, "guest_to_neighbours_A": {"Hf": [2.08, 2.08, 2.17, 2.18], "O": [2.61, 2.61, 2.62, 2.66, 2.72, 2.75, 3.06]}, "guest_Voronoi_volume_A3": 12.1, "largest_move_of_the_host_A": 0.08, "guest_Bader_charge_e": -1.75, "levels": [{"eV": 0.2, "filling": 1.0, "share_on_the_guest": 0.38, "share_within_3.2_A": 0.7}, {"eV": 0.34, "filling": 1.0, "share_on_the_guest": 0.45, "share_within_3.2_A": 0.75}, {"eV": 0.42, "filling": 1.0, "share_on_the_guest": 0.42, "share_within_3.2_A": 0.78}], "segregation_energy_eV": 0.05}}, {"form": "in place of O, 0.3 Å from the plane", "such_places_per_nm2": 5.22, "r²SCAN": {"site_without_the_guest": {"neighbours": "3 Hf at a mean 2.09 Å and 9 O at a mean 2.83 Å", "Voronoi_volume_A3": 12.8}, "guest_off_that_site_A": 0.54, "guest_to_neighbours_A": {"Hf": [2.08, 2.15, 2.17, 2.2], "O": [2.57, 2.63, 2.68, 2.76, 2.8, 3.06, 3.11, 3.11]}, "guest_Voronoi_volume_A3": 12.5, "largest_move_of_the_host_A": 0.6, "guest_Bader_charge_e": -1.77, "levels": [{"eV": 0.02, "filling": 1.0, "share_on_the_guest": 0.11, "share_within_3.2_A": 0.25}, {"eV": 0.06, "filling": 1.0, "share_on_the_guest": 0.22, "share_within_3.2_A": 0.43}, {"eV": 0.15, "filling": 1.0, "share_on_the_guest": 0.34, "share_within_3.2_A": 0.61}, {"eV": 0.24, "filling": 1.0, "share_on_the_guest": 0.29, "share_within_3.2_A": 0.52}], "segregation_energy_eV": 0.09}}], "lowest_form": {"segregation_energy_eV": {"r²SCAN": -0.06, "HSE06": -0.05, "DD-PBE0": -0.04, "PBEsol": -0.08}, "agreement": "In r²SCAN and PBEsol the boundary binds the guest. In HSE06 and DD-PBE0 the value is within 0.05 eV of zero. They span 0.04 eV, or 50% of the largest."}, "structure": {"about": "The lowest form at the boundary, relaxed in r²SCAN, in Å, from the guest outwards. The boundary is normal to z.", "cell": [[9.748, 7.231, 0.0], [-6.136, 7.231, 0.0], [0.0, 0.0, 32.705]], "atoms": "N 0.00 0.00 0.00; Hf -1.26 1.65 0.14; Hf -1.22 -1.74 0.29; Hf 1.30 0.36 -1.70; Hf 1.38 0.13 1.67; O 0.18 -1.56 2.07; O 2.66 -0.04 -0.10; O 0.11 2.17 -1.59; O 0.19 1.84 1.99; O -2.74 -0.03 -0.07; O 1.29 -1.65 -2.20; O -0.37 0.12 -3.04; O -1.38 -2.15 -1.71; O -2.39 1.60 1.85; O -2.47 -1.58 1.96; O -0.25 -3.53 0.49; O -2.52 2.07 -1.53; O 2.80 -1.59 1.94; O 2.90 1.58 1.84; O 2.77 2.09 -1.50; O -1.08 3.68 0.50; O 2.36 -3.16 0.10; Hf -0.40 -1.88 -3.47; Hf -1.30 1.91 -3.28; Hf 1.32 -3.30 1.94; O -0.55 -0.04 4.11; Hf -3.87 0.15 1.74; O 2.27 0.69 -3.56; Hf -1.33 -1.91 3.64; O -2.96 -3.15 0.10; O 2.11 0.11 3.80; Hf -3.96 0.38 -1.76; O 1.50 4.09 0.11; Hf 4.03 1.67 0.15; Hf -1.58 1.66 3.73; Hf 0.46 3.94 1.95; Hf 4.04 -1.81 0.28; Hf 1.39 3.81 -1.93; Hf 2.24 -3.43 -1.93; O -3.02 0.67 -3.56; O 3.93 -2.17 -1.71; O -4.02 -1.64 -2.17; O -3.20 0.16 3.77; Hf -3.06 -3.42 -1.91; O -0.32 -3.62 3.40; O -1.17 3.67 3.41; O -0.03 3.60 -3.71; O 0.81 -3.65 -3.69; O 5.28 -0.03 -0.04; O -5.34 -0.02 -0.04; O 0.97 -5.09 -1.55; O 0.98 -1.40 -5.18; O 2.28 -3.26 3.76; Hf 3.98 1.90 -3.27; Hf 3.66 1.64 3.75; O -1.84 -3.61 -3.72; Hf -3.98 -3.29 1.92; Hf -0.43 -5.54 0.15; O -1.67 -1.45 -5.14; O 4.19 3.68 0.50; O -1.67 -5.15 -1.52; Hf 1.03 0.34 5.54; O 1.45 3.98 3.77; Hf 3.92 -1.87 3.64; O -1.33 1.50 -5.31; O -5.08 1.82 1.84; O -5.13 -1.54 2.00; O 4.92 0.12 -3.01; O 2.61 3.63 -3.72; O -3.01 -3.27 3.75; O -0.13 2.11 5.44; O -2.68 3.62 -3.73; Hf 2.25 0.28 -5.55; O 5.45 -1.52 2.01; O 0.44 5.59 -2.18; O 5.42 2.13 -1.55; O 5.51 1.82 1.83; O -1.54 -5.64 1.85; O 3.07 5.09 -1.71; O 0.92 -1.71 5.93; O -1.71 -2.14 5.62; O 4.76 -0.02 4.08; Hf -0.46 -5.32 -3.28; Hf 4.89 -1.89 -3.48; Hf 3.19 5.42 0.29; O 1.98 5.65 1.96; O 2.52 2.06 5.42; O 1.32 2.07 -5.86; Hf -3.05 0.27 -5.57; O -2.76 2.05 5.41; O -5.67 0.12 -3.02; O 3.62 -1.45 -5.14; O 4.13 3.62 3.38; Hf 2.19 -3.17 -5.38; Hf -0.78 -5.58 3.76; O 3.97 1.50 -5.29; O -4.49 -3.65 -3.68; Hf 6.63 0.37 -1.76; Hf 1.35 4.07 -5.38; O -4.32 -1.40 -5.18; Hf -5.70 -1.89 -3.48; Hf 6.72 0.14 1.73; Hf -3.11 -3.17 -5.37; O -0.61 0.09 6.96; O 3.58 -2.12 5.63; Hf -4.26 0.35 5.55; Hf 1.11 3.78 5.80; Hf 1.96 -3.46 5.80; O -5.84 -0.03 4.07; Hf -0.45 -1.63 -6.92; Hf 3.12 5.32 3.64; Hf -0.40 1.81 -7.09; O 0.80 0.05 -7.31; O -3.97 2.06 -5.85; O 0.49 -3.41 -6.66; O 0.70 -5.12 5.44; Hf -3.34 -3.45 5.80; O -4.37 -1.71 5.91; Hf -1.57 1.85 7.15; O -1.84 0.09 -7.35; Hf -0.69 -1.92 7.35; O 2.01 0.59 7.39; O -0.35 3.82 -6.66; O -1.93 -5.19 5.43; O -2.18 -6.56 -3.56; O 5.15 2.12 5.44; O 0.13 5.84 -5.18; O -0.48 -5.73 -5.30; O 7.89 -0.02 -0.08; O -2.15 -2.88 -7.16; O 2.74 5.11 5.62; O 0.09 5.53 5.93; O -3.28 0.59 7.39; O 3.46 0.10 -7.34; O 2.78 5.78 -5.14; Hf 3.72 1.85 7.16; O 7.38 0.15 3.77; O 3.14 -2.88 -7.16; O -0.33 3.57 7.55; O 4.69 0.10 6.96; O -3.13 -5.17 -5.85; Hf 6.32 0.35 5.56; O 0.52 -3.67 7.56; O -4.49 0.04 -7.31; Hf 4.84 -1.63 -6.92; O 2.30 4.35 -7.16; O -2.14 -3.65 7.59; O 2.31 3.59 7.59; Hf 4.89 1.81 -7.08; Hf 4.60 -1.91 7.35; O -4.81 -3.41 -6.65; O -2.98 3.58 7.59; Hf 0.44 -5.42 -7.09; Hf -0.73 -5.38 7.16; O -5.90 0.09 6.95; Hf -5.75 -1.63 -6.92; O 0.98 2.26 -8.81; O -0.51 -1.98 -8.95; O 0.68 -1.45 9.05; O -1.65 2.23 -8.76; Hf 2.19 0.51 -8.98; O -1.97 -1.50 9.01; Hf 7.54 0.27 -5.57; O -1.65 1.47 9.18; Hf -3.10 0.51 -8.99; O 6.10 0.05 -7.32; Hf 1.94 0.23 9.40; O -4.78 -3.66 7.55; Hf -5.98 -1.91 7.35; O 3.33 -1.50 9.01; O 2.11 -1.49 -9.39; O 3.64 2.24 -8.76; O 1.00 2.01 9.71; Hf -2.22 -3.25 -9.16; Hf 1.89 -3.22 9.25; Hf -3.35 0.23 9.40; O 3.65 1.47 9.18; O -3.19 -1.49 -9.39; O -4.32 2.25 -8.81; O -0.81 -5.00 -8.76; Hf 1.05 4.01 9.25; Hf 3.08 -3.25 -9.16; Hf 2.23 3.98 -9.16; O -7.13 0.09 -7.34; O -4.61 -1.45 9.05; O 4.78 -1.97 -8.95; Hf -3.41 -3.22 9.25; O 7.30 0.59 7.40; O 0.60 0.31 -10.48; O -3.48 -4.98 -8.80; Hf -0.46 2.05 -10.55; O -4.29 2.01 9.71; O -5.81 -1.97 -8.95; O -0.80 -5.76 9.18; Hf -0.76 -1.68 10.77; Hf 0.49 -1.75 -10.78; O 5.98 -1.45 9.05; O -2.08 0.72 -10.73; O 2.48 5.73 9.01; O 0.16 -3.47 10.50; O 1.26 5.74 -9.39; Hf -0.72 1.76 10.96; O -0.68 3.77 10.50; O 0.50 -0.01 11.18; O 3.22 0.72 -10.73; O -2.15 0.04 11.21; O -1.01 -3.45 -10.89; O -4.70 0.31 -10.49; O 0.81 3.71 -10.91; O -3.45 -5.22 9.71; O 1.65 -3.52 -10.91; O 3.15 0.04 11.21; O -1.85 3.78 -10.89; O -2.49 -2.91 11.05; Hf 7.49 0.52 -8.99; Hf 0.38 -5.18 -10.55; O 2.81 -2.91 11.05; Hf 4.83 2.05 -10.55; Hf 4.53 -1.68 10.77; Hf 7.24 0.23 9.41; Hf -4.80 -1.75 -10.78; Hf 4.58 1.76 10.96; O 1.97 4.32 11.05; O -3.65 -3.52 -10.91; O 5.89 0.31 -10.49; O 3.44 3.78 -10.89; O 4.62 3.77 10.50; Hf -0.35 5.48 -10.78; O -4.80 -0.01 11.18; Hf 0.13 -5.47 10.96; Hf -6.06 -1.68 10.77; O 2.08 -1.38 -12.27; O 5.79 -0.01 11.18; O -1.23 -6.51 -10.73; O -0.53 -1.62 -12.59; O -3.21 -1.38 -12.27; O -0.86 1.91 -12.61; O 0.66 2.24 12.67; Hf -2.51 0.53 -12.70; O -1.99 2.20 12.62; O -0.80 -2.08 12.79; Hf 1.87 0.48 12.85; Hf 2.78 0.53 -12.70; Hf -2.15 -3.06 -12.55; O 3.31 2.20 12.62; O 1.75 2.22 -12.97; Hf 3.14 -3.06 -12.55; Hf -3.42 0.48 12.85; Hf 2.30 4.17 -12.55; O -7.44 0.04 11.21; O 4.44 1.91 -12.61; O 1.84 -1.53 13.33; O 4.76 -1.62 -12.59; O -3.55 2.22 -12.97; O -1.14 -5.04 12.62; O 1.24 5.85 -12.27; O -4.63 2.24 12.67; O -0.02 -5.32 -12.61; Hf -2.53 -3.32 13.05; O 4.49 -2.08 12.79; Hf 2.77 -3.32 13.05; Hf 1.93 3.92 13.05; O -3.46 -1.53 13.33; O -5.82 -1.62 -12.59; O 0.19 0.23 14.17; O -2.71 -5.01 -12.97; O 5.96 2.24 12.67; O -6.10 -2.08 12.79; O 1.28 0.11 -14.34; O -1.37 0.17 -14.37; Hf -1.67 -6.70 -12.70; O 1.00 5.70 13.33; Hf 0.13 1.88 -14.43; Hf -0.77 2.01 14.41; Hf 0.12 -1.78 14.58; Hf 0.02 -1.56 -14.64; Hf 7.17 0.48 12.86; O -2.46 0.74 14.63; O -1.54 -2.94 -14.49; O -4.01 0.12 -14.34; O 3.92 0.17 -14.37; O 2.84 0.74 14.63; O 1.15 -3.27 -14.63; O -5.11 0.23 14.17; O 0.30 3.96 -14.63; O 5.48 0.23 14.17; Hf 4.52 2.01 14.41; O 3.75 -2.94 -14.49; O 0.48 3.69 14.80; O 1.32 -3.54 14.80; O -1.33 -3.50 14.83; Hf 0.07 -5.22 14.41; O 2.91 4.29 -14.49; Hf -5.16 1.88 -14.43; O -2.17 3.73 14.83; Hf 5.43 1.88 -14.43; O -4.15 -3.27 -14.64; Hf -5.18 -1.78 14.58; O 3.13 3.73 14.83; Hf -5.27 -1.56 -14.64; Hf 5.41 -1.78 14.58; Hf 5.32 -1.56 -14.64; O -3.98 -3.54 14.80; O 6.58 0.12 -14.34; O -6.67 0.17 -14.37; O -1.62 -6.49 14.63; O 1.73 2.13 -15.86; Hf -2.57 0.39 -16.07; Hf 2.72 0.39 -16.07; O -1.14 -1.38 16.26; O -0.88 1.70 -16.26; O -3.57 2.13 -15.86; O 1.49 -1.36 16.30; Hf -2.59 -3.09 -16.23; Hf 2.71 -3.09 -16.23; O -3.80 -1.36 16.30; O 4.16 -1.38 16.26; Hf 1.86 4.14 -16.23; O -2.72 -5.10 -15.86; O 4.41 1.70 -16.26; O -0.04 -5.53 -16.26; O 0.65 5.87 16.30; O -6.43 -1.38 16.26; Hf -1.73 -6.84 -16.07"}, "run_times": ["relaxations with the learned potential PET-MAD, which propose the guest's sites, 2 runs (240 to 324 atoms): 379 to 2,506 s each on 16 vCPUs (AMD EPYC, Intel Xeon).", "r²SCAN relaxation, 8 runs (240 to 324 atoms): 183 to 827 s each on 16 vCPUs (AMD EPYC, Intel Xeon, Intel Xeon 6975P-C).", "drawing starts for a learned potential, 2 runs (240 to 324 atoms): 3 to 16 s each on 4 vCPUs (AMD EPYC, Intel Xeon).", "relaxations with a learned potential, and not DFT, 2 runs (240 to 324 atoms): 3 to 44 s each on one shared H100.", "r²SCAN single point, with a search for lower electronic states, in the DFT code, 2 runs (240 to 324 atoms): 31 to 46 s each on one H200.", "r²SCAN single point, with a search for lower electronic states, in the DFT code, 12 runs (240 to 324 atoms): 26 to 64 s each on one H100.", "r²SCAN relaxation, 23 runs (324 atoms): 20 to 43 s each on one H100.", "r²SCAN band edges of the perfect crystal (12 atoms): 5 s on 16 vCPUs (AMD EPYC).", "HSE06 stresses of the perfect crystal, for its lattice, in the DFT code (12 atoms): 42 s on 16 vCPUs (AMD EPYC).", "HSE06 single point, with a search for lower electronic states, in the DFT code, 2 runs (324 atoms): 165 s each on one H100.", "HSE06 single point, with a search for lower electronic states, in the DFT code (324 atoms): 140 s on one H200.", "HSE06 band edges of the perfect crystal (12 atoms): 14 s on 16 vCPUs (AMD EPYC).", "r²SCAN electronic permittivity of the perfect crystal (12 atoms): 29 s on 16 vCPUs (AMD EPYC).", "DD-PBE0 stresses of the perfect crystal, for its lattice, in the DFT code (12 atoms): 34 s on 16 vCPUs (AMD EPYC).", "DD-PBE0 single point, with a search for lower electronic states, in the DFT code, 2 runs (324 atoms): 197 to 204 s each on one H100.", "DD-PBE0 single point, with a search for lower electronic states, in the DFT code (324 atoms): 170 s on one H200.", "DD-PBE0 band edges of the perfect crystal (12 atoms): 16 s on 16 vCPUs (AMD EPYC).", "PBEsol stresses of the perfect crystal, for its lattice, in the DFT code (12 atoms): 10 s on 16 vCPUs (AMD EPYC).", "PBEsol single point, with a search for lower electronic states, in the DFT code, 2 runs (324 atoms): 27 to 29 s each on one H100.", "PBEsol single point, with a search for lower electronic states, in the DFT code (324 atoms): 27 s on one H200.", "PBEsol band edges of the perfect crystal (12 atoms): 4 s on 16 vCPUs (AMD EPYC).", "r²SCAN relaxation, 3 runs (324 atoms): 563 to 710 s each on 32 vCPUs (Intel Xeon)."]}